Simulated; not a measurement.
{"material": "IrSn", "structure_type": "space group P6_3/mmc", "space_group": "P6_3/mmc (194)", "method": "Plane-wave PAW DFT in our DFT code, on a perfect, fully ordered crystal. r²SCAN, PBEsol and RPBE each relaxed it at 0 K within its space group, and searched its primitive cell for a lower electronic or magnetic state. Each keeps its own lattice. The main method is r²SCAN, whose lattice and moments any further method takes, with no such search. Spin–orbit coupling is left out unless it's named. The values are thermal means at 295 K over the interpolated bands' Fermi surface, of both spins. ρλ is the resistivity times the mean free path if every state has the same path, and at equal specularity and reflection a lower one usually means that walls and grain boundaries cost less. Its mean is that of the mean conductivity. The ballistic conductance is per area of the named plane. Sheets are counted in the double-zone scheme where the space group sticks bands together. VASP's values are at 0 K, by linear tetrahedra on its own bands. A separate HSE06 run did search for a lower state, and the doubts give its result. These values have no lab check of their own.", "conventional_cell_by_method": {"r²SCAN": {"a_A": 3.9899, "c_A": 5.6338}, "PBEsol": {"a_A": 3.9813, "c_A": 5.5925}, "RPBE": {"a_A": 4.0596, "c_A": 5.6848}}, "primitive_cell_in_r²SCAN": {"vectors_A": [[3.9899, 0.0, 0.0], [-1.9949, 3.4553, 0.0], [0.0, 0.0, 5.6338]], "fractional_sites": [["Ir", 0.0, 0.0, 0.0], ["Ir", 0.0, 0.0, 0.5], ["Sn", 0.3333, 0.6667, 0.25], ["Sn", 0.6667, 0.3333, 0.75]]}, "by_method": {"r²SCAN": {"rho_lambda_1e-16_ohm_m2": {"along a": 9.97, "along c": 14.6, "mean": 11.1}, "ballistic_conductance_1e15_S_m2": {"(0001)": 0.608, "(10-10)": 0.73, "(11-20)": 0.717, "(10-11)": 0.686, "mean over all planes": 0.673}, "area_of_both_spins_per_A2": 27.4, "mean_speed_1e5_m_s": 9.48, "states_per_eV_and_atom": 0.366}, "PBEsol": {"rho_lambda_1e-16_ohm_m2": {"along a": 9.82, "along c": 14.2, "mean": 10.9}, "ballistic_conductance_1e15_S_m2": {"(0001)": 0.623, "(10-10)": 0.741, "(11-20)": 0.728, "(10-11)": 0.698, "mean over all planes": 0.686}, "area_of_both_spins_per_A2": 27.9, "mean_speed_1e5_m_s": 8.98, "states_per_eV_and_atom": 0.39}, "RPBE": {"rho_lambda_1e-16_ohm_m2": {"along a": 10.3, "along c": 14.7, "mean": 11.4}, "ballistic_conductance_1e15_S_m2": {"(0001)": 0.603, "(10-10)": 0.711, "(11-20)": 0.699, "(10-11)": 0.669, "mean over all planes": 0.658}, "area_of_both_spins_per_A2": 26.8, "mean_speed_1e5_m_s": 8.56, "states_per_eV_and_atom": 0.415}, "r²SCAN with spin–orbit coupling": {"rho_lambda_1e-16_ohm_m2": {"along a": 10.1, "along c": 15.6, "mean": 11.4}, "ballistic_conductance_1e15_S_m2": {"(0001)": 0.578, "(10-10)": 0.718, "(11-20)": 0.704, "(10-11)": 0.671, "mean over all planes": 0.656}, "area_of_both_spins_per_A2": 26.8, "mean_speed_1e5_m_s": 8.48, "states_per_eV_and_atom": 0.403}, "LAK": {"rho_lambda_1e-16_ohm_m2": {"along a": 10.0, "along c": 14.4, "mean": 11.2}, "ballistic_conductance_1e15_S_m2": {"(0001)": 0.611, "(10-10)": 0.726, "(11-20)": 0.714, "(10-11)": 0.685, "mean over all planes": 0.673}, "area_of_both_spins_per_A2": 27.4, "mean_speed_1e5_m_s": 9.66, "states_per_eV_and_atom": 0.36}, "TASK": {"rho_lambda_1e-16_ohm_m2": {"along a": 9.97, "along c": 14.7, "mean": 11.2}, "ballistic_conductance_1e15_S_m2": {"(0001)": 0.606, "(10-10)": 0.729, "(11-20)": 0.716, "(10-11)": 0.684, "mean over all planes": 0.671}, "area_of_both_spins_per_A2": 27.4, "mean_speed_1e5_m_s": 10.1, "states_per_eV_and_atom": 0.342}, "HSE06": {"rho_lambda_1e-16_ohm_m2": {"along a": 9.96, "along c": 15.8, "mean": 11.4}, "ballistic_conductance_1e15_S_m2": {"(0001)": 0.58, "(10-10)": 0.725, "(11-20)": 0.713, "(10-11)": 0.675, "mean over all planes": 0.66}, "area_of_both_spins_per_A2": 26.9, "mean_speed_1e5_m_s": 10.9, "states_per_eV_and_atom": 0.313}, "r²SCAN in VASP": {"rho_lambda_1e-16_ohm_m2": {"along a": 10.0, "along c": 15.0, "mean": 11.2}, "ballistic_conductance_1e15_S_m2": {"(0001)": 0.603, "(10-10)": 0.722, "(11-20)": 0.711, "(10-11)": 0.675, "mean over all planes": 0.667}, "area_of_both_spins_per_A2": 27.2, "mean_speed_1e5_m_s": 9.46, "states_per_eV_and_atom": 0.367}}, "mean_rho_lambda": {"range_across_methods_as_percent_of_their_mean": 4.4, "over_copper's_in_the_same_functional": {"r²SCAN": 1.7, "PBEsol": 1.68, "RPBE": 1.65, "r²SCAN with spin–orbit coupling": 1.74, "LAK": 1.69, "TASK": 1.7, "HSE06": 1.73, "r²SCAN in VASP": 1.71}}, "sheets_in_r²SCAN_at_0_K_with_at_least_1_percent_of_the_area": [{"copies": 1, "form": "open", "percent_of_the_area": 89.0, "mean_speed_1e5_m_s": 9.51}, {"copies": 3, "form": "closed, around electrons", "percent_of_the_area": 11.0, "mean_speed_1e5_m_s": 9.04}], "percent_of_the_projected_states_within_0.1_eV_of_the_Fermi_level_in_r²SCAN": {"Ir s": 4, "Ir p": 2, "Ir d": 55, "Sn s": 7, "Sn p": 31, "Sn d": 1}, "notes_on_the_results": {"doubts": ["In HSE06 the program warned of a possible lower state, with a gap or unpaired spins, though true metals can get that warning too. A search of the primitive cell found none."]}, "run_times": ["r²SCAN relaxation of the crystal, with a search for lower electronic states, in our DFT code (4 atoms): 77 s on 32 vCPUs (Intel Xeon).", "PBEsol relaxation of the crystal, with a search for lower electronic states, in our DFT code (4 atoms): 33 s on 32 vCPUs (Intel Xeon).", "RPBE relaxation of the crystal, with a search for lower electronic states, in our DFT code (4 atoms): 22 s on 32 vCPUs (AMD EPYC).", "r²SCAN Fermi surface, in our DFT code (4 atoms): 18 s on 16 vCPUs (Intel Xeon 6975P-C).", "PBEsol Fermi surface, in our DFT code (4 atoms): 7 s on 16 vCPUs (AMD EPYC).", "RPBE Fermi surface, in our DFT code (4 atoms): 7 s on 16 vCPUs (AMD EPYC).", "r²SCAN with spin–orbit coupling Fermi surface, in our DFT code (4 atoms): 35 s on 16 vCPUs (Intel Xeon 6975P-C).", "LAK Fermi surface, in our DFT code (4 atoms): 23 s on 16 vCPUs (Intel Xeon).", "TASK Fermi surface, in our DFT code (4 atoms): 18 s on 16 vCPUs (AMD EPYC).", "HSE06 Fermi surface, in our DFT code (4 atoms): 22 s on 16 vCPUs (Intel Xeon 6975P-C).", "HSE06 Fermi surface after a search for lower electronic states, in our DFT code (4 atoms): 144 s on 16 vCPUs (Intel Xeon)."]}